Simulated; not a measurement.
{"series": "Pairs of C on a site of As with a defect on a site of As in zinc-blende GaAs, at the charge 0", "what_changes": "the partner", "about": "These values are gathered from the members' own records, and the series may have further members that aren't given here. A pair of members is compared in the methods that have both. The methods disagree on it if two put it in opposite orders, each by more than any stated margin, and it's otherwise too close to tell if one is within that margin. Signs are counted likewise. A percentage is null where the mean size is within the margin. Agreement between methods doesn't show that they're right.", "quantities": [{"quantity": "the relaxation volume, in Å³", "methods_and_checks": ["Plane-wave PAW DFT, from supercells' stresses, with each method on its own lattice. Against measurements, and as a share of their mean size, HSE06 missed the volumes of 12 dopants in Si, Ge, GaAs and diamond by 20% on average, the pressure shifts of 16 levels in Si, Ge, GaAs and InP by 19%, and the traceless dipoles of 6 defects in Si and diamond by 26%, with every clear sign right. Most of those levels' shifts are largely the band's own. No other host was checked, and so no oxide or nitride."], "members": [{"member": "Ga on a site of As", "HSE06": -17.6, "DD-r²SCAN": -18.1, "HSEsol": -18.3}, {"member": "S on a site of As", "HSE06": -30.6, "DD-r²SCAN": -29.5, "r²SCAN": -29.8}, {"member": "Se on a site of As", "HSE06": -25.0, "DD-r²SCAN": -24.0, "r²SCAN": -24.1}, {"member": "Te on a site of As", "HSE06": -15.7, "DD-r²SCAN": -14.6, "r²SCAN": -14.6}, {"member": "a vacancy of As", "HSE06": -35.3, "DD-r²SCAN": -34.7, "r²SCAN": -35.0}], "agreement": {"margin": 0.7, "all methods": {"on_each_member's_sign": {"agree": 5, "disagree": 0}, "on_each_pair's_order": {"agree": 10, "disagree": 0}}, "DD-r²SCAN against HSE06": {"on_each_member's_sign": {"agree": 5, "disagree": 0}, "on_each_pair's_order": {"agree": 10, "disagree": 0}, "mean_difference": 0.66, "mean_absolute_difference_as_percent_of_the_mean_size": 3.5, "mean_absolute_difference_in_changes_between_members_as_percent_of_their_mean_size": 7.1}, "r²SCAN against HSE06": {"on_each_member's_sign": {"agree": 4, "disagree": 0}, "on_each_pair's_order": {"agree": 6, "disagree": 0}, "mean_difference": 0.775, "mean_absolute_difference_as_percent_of_the_mean_size": 2.9, "mean_absolute_difference_in_changes_between_members_as_percent_of_their_mean_size": 3.9}}}]}